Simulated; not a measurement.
{"series": "Reactions of AlCl3 in the gas: insertion at Al–Cl", "what_changes": "the other molecule", "about": "These values are gathered from the members' own records, and the series may have further members that aren't given here. A pair of members is compared in the methods that have both. The methods disagree on it if two put it in opposite orders, each by more than any stated margin, and it's otherwise too close to tell if one is within that margin. Signs are counted likewise. A percentage is null where the mean size is within the margin. Agreement between methods doesn't show that they're right.", "quantities": [{"quantity": "the reaction's enthalpy at 298 K, in kJ/mol", "methods_and_checks": ["Single points in def2-TZVPD in PySCF, on ωB97X-D3(BJ) structures (or in a few cases ωB97X-V's) that the learned potential OrbMol-v2 proposed, with harmonic thermal terms. Each is one reaction of free molecules in the gas, which was listed by rule, and the pair may react faster in another way. Against measurements on small molecules, ωB97M-V missed three of our five marks. Its reaction enthalpies are off by 7 kJ/mol on average (8%) in 27 cases with no transition metal, which passed, and by 20 (24%) in 14 with one, which missed. Its 16 rates of abstraction are off threefold on average, which passed. Its 12 other rates are off twentyfold, and their changes between like cases by 106%, which missed. The worst are its only two of transition metals: Ti(NMe2)4 with NH3 is ten million times too slow, for no known reason, and Fe(CO)4 with H2, which changes spin, 20,000 times too fast. Its 20 activation energies are off by 7 kJ/mol (42%), which missed. In that order CCSD(T), which lacks that Ti case, is off by 6%, 16%, elevenfold, eightfold and 21%. Four more cases have no calculated rate. Nearly all the rates are of silanes and germanes, and none is of Mo, W, Ru, Rh or Ir, nor of an exchange between centres, a silylation, an addition to an oxo or a transfer of O."], "members": [{"member": "AlCl3 + SiCl2 → Al(SiCl3)Cl2", "note": "Its own record has doubts.", "ωB97M-V": -74.7, "PW6B95-D3(BJ)": -87.1, "PBE0-D3(BJ)": -104.4, "r²SCAN-D4": -99.1}, {"member": "AlCl3 + SiF2 → Al(SiClF2)Cl2", "note": "Its own record has doubts.", "ωB97M-V": -64.2, "PW6B95-D3(BJ)": -80.3, "PBE0-D3(BJ)": -97.0, "r²SCAN-D4": -97.5}, {"member": "AlCl3 + SiH2 → Al(SiH2Cl)Cl2", "note": "Its own record has doubts.", "ωB97M-V": -160.0, "PW6B95-D3(BJ)": -176.9, "PBE0-D3(BJ)": -191.2, "r²SCAN-D4": -188.6}], "agreement": {"margin": 4.0, "all methods": {"on_each_member's_sign": {"agree": 3, "disagree": 0}, "on_each_pair's_order": {"agree": 2, "disagree": 0, "too_close_to_tell": 1}}, "PW6B95-D3(BJ) against ωB97M-V": {"on_each_member's_sign": {"agree": 3, "disagree": 0}, "on_each_pair's_order": {"agree": 3, "disagree": 0}, "mean_difference": -15.1, "mean_absolute_difference_as_percent_of_the_mean_size": 15.2, "mean_absolute_difference_in_changes_between_members_as_percent_of_their_mean_size": 4.7}, "PBE0-D3(BJ) against ωB97M-V": {"on_each_member's_sign": {"agree": 3, "disagree": 0}, "on_each_pair's_order": {"agree": 3, "disagree": 0}, "mean_difference": -31.2, "mean_absolute_difference_as_percent_of_the_mean_size": 31.3, "mean_absolute_difference_in_changes_between_members_as_percent_of_their_mean_size": 3.2}, "r²SCAN-D4 against ωB97M-V": {"on_each_member's_sign": {"agree": 3, "disagree": 0}, "on_each_pair's_order": {"agree": 2, "disagree": 0, "too_close_to_tell": 1}, "mean_difference": -28.8, "mean_absolute_difference_as_percent_of_the_mean_size": 28.9, "mean_absolute_difference_in_changes_between_members_as_percent_of_their_mean_size": 9.3}}}]}